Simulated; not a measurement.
{"material": "Immm Sr₂PdO₃(001) on F-43m AlAs(111)A", "family": "junctions of semiconductors and insulators", "design": {"substrate": "AlAs", "film": "Sr2PdO3", "fit": 1}, "method": "One abrupt interface between two stoichiometric slabs in vacuum, at 0 K, with the film strained to the substrate. Indices are on the axes of each space group's standard setting. Each crystal was relaxed beforehand in r²SCAN+rVV10 in VASP. The learned potential PET-MAD ranked its faces and endings, and with D3 chose the arrangement, and but for magnetic metals and some other magnets set the film's thinning and inner displacements and each slab's far face, which DFT holds as they are. r²SCAN+rVV10 in our DFT code (PAW, 480 eV, dipole correction) relaxed up to 6 Å on each side of the interface, and the same atoms of each slab alone, for up to three pairs of endings. The values are those of the pair with the highest work of separation less the cost of its two cuts, which is the potential's less what the bare slabs gain in DFT. Band edges are those of the unstrained bulk crystals in HSE06, plus any spin–orbit shift from r²SCAN in VASP, lined up by the atoms' potentials in each slab's middle, and followed to the interface along any field there.", "check_against_measurements": {"summary": "The valence offsets were compared with published measurements on 103 pairs, whatever face was measured, and the conduction offsets on 40, many of them derived from measured gaps. They were 0.91 and 0.93 eV off (root mean square). Half of the valence offsets were within 0.38 eV, but 19 missed by over 1 eV, and the worst by 3.9 eV. Sorted afterwards, those with a face that is said to be made neutral by a partly filled plane, or with a warning of a field, did no better than predicting no change, and those with a gap of over 6 eV were about 1.2 eV off. The work and the dipole are unchecked. About a fifth of the library was added after this comparison: most of its magnets, ordered alloys and semimetals, every crystal of over 24 atoms, and those with Pr, Nd or a noble gas.", "properties": {"valence offset": {"bar": "missed, with a mean error in a change of 0.92 eV, against a bar of 0.35 and 1.76 for predicting no change", "least_change_taken_as_resolved": "0.95 eV"}, "conduction offset": {"bar": "missed, with a mean error in a change of 0.70 eV, against a bar of 0.35 and 1.42 for predicting no change", "least_change_taken_as_resolved": "0.95 eV"}}}, "known_limit": "Our DFT code often warns that a k-mesh, which is shifted off Γ, lacks the crystal's symmetry. For 107 bulk crystals with that warning, the HSE06 gaps were within 0.1 eV of VASP's. Its effect on the slabs is untested.", "warnings": ["Nothing tests how far the two crystals would react in time, or whether this interface could be grown. Other faces, endings or oxygen contents can give very different values."], "caution": "Some of these results are doubtful; see the notes after them.", "substrate": {"formula": "AlAs", "space_group": "F-43m", "lattice_lengths_A": [5.667, 5.667, 5.667], "face": "(111)A", "cells_in_the_ending": 4, "outer_planes_before_relaxing": "Al₃, As₄ at 0.8 Å", "on_the_relaxed_bare_face": "each element's outermost atom lies at a depth of 0.0 Å for Al and 0.0 Å for As", "hse06_gap_eV": 1.98, "r2scan_rvv10_gap_without_spin_orbit_coupling_eV": 1.76, "spin_orbit_coupling_included": true, "bare_ionisation_energy_eV": 5.02, "bare_electron_affinity_eV": 3.04}, "film": {"formula": "Sr2PdO3", "space_group": "Immm", "lattice_lengths_A": [3.518, 3.992, 12.779], "face": "(001)", "cells_in_the_ending": 1, "outer_planes_before_relaxing": "SrO, PdO at 2.0 Å", "on_the_relaxed_bare_face": "each element's outermost atom lies at a depth of 0.0 Å for O, 0.2 Å for Sr and 2.0 Å for Pd", "note": "The lattice lengths are the unstrained crystal's, and the bare levels the strained film's.", "hse06_gap_eV": 2.03, "r2scan_rvv10_gap_without_spin_orbit_coupling_eV": 0.57, "spin_orbit_coupling_included": true, "bare_ionisation_energy_eV": 3.86, "bare_electron_affinity_eV": 1.83}, "fit": "4 cells of Sr₂PdO₃(001) on 4 of AlAs(111)A, with [210] along [10-1], in 55.6 Å² and 152 atoms; the film is strained by +0.4% and −1.4% in the plane and +0.4% along its normal", "values": {"valence_offset_eV": -1.07, "conduction_offset_eV": -1.02, "work_of_separation_J_per_m2": 1.5, "shortest_distance_across_A": 1.8, "interface_dipole_eV": -2.23, "alignment": "staggered (type II), with the lower conduction edge in Sr₂PdO₃ and the higher valence edge in AlAs"}, "standard_errors": {}, "definitions": {"valence_offset_eV": "The film's valence edge less the substrate's.", "conduction_offset_eV": "The film's conduction edge less the substrate's.", "work_of_separation_J_per_m2": "The energy to part the interface into two relaxed slabs, with the film still strained.", "shortest_distance_across_A": "The shortest distance between an atom of the substrate and one of the film.", "interface_dipole_eV": "How far joining raises the film's levels against the substrate's, from where a common vacuum level puts them."}, "search": ["the learned potential PET-MAD, with D3's dispersion, relaxed 32 placings of 2 pairs of endings, and has a work of separation of 1.61 J/m² for this one", "AlAs(111)A is made neutral by a partly filled outer plane, and ends, before relaxing and in 4 cells of its face, in Al₃, As₄ at 0.8 Å", "Sr₂PdO₃ ends, before relaxing and in one cell of its face, in SrO, PdO at 2.0 Å"], "other_endings": ["in the same DFT with AlAs ending in As, Al₄ at 2.5 Å, which ranks 1.44 J/m² behind: valence offset +0.36 eV, conduction offset +0.41 eV, dipole −1.83 eV and work of separation 0.23 J/m², with a bare ionisation energy of 6.04 eV for AlAs and O–As nearest across (its joined cell's furthest atom, of As, moved 2.52 Å; less sure, for a field in a slab, next to no gap in the joined cell, states deep in a bare slab's gap, a rearranged joined cell and a rearranged bare slab)"], "bonding": "shortest distance across 1.80 Å (O–Al, the film's atom first); contacts within 1.17 times their covalent radii and 0.7 Å of both atoms' shortest: O–Al 5.4 per nm² at 1.80–1.82 Å, Sr–As 7.2 per nm² at 3.03–3.15 Å", "structure": {"cell_A": [[8.015, 0.0, 0.0], [4.007, 6.941, 0.0], [0.0, 0.0, 60.48]], "symbols": "Al As As As As Al Al Al Al As As As As Al Al Al Al As As As As Al Al Al Al As As As As Al Al Al Al As As As As Al Al Al Al As As As As Al Al Al Al As As As As Al Al Al O Sr Pd O Sr O O Sr Pd O Sr O O Sr Pd O Sr O O Sr Pd O Sr O O Sr Pd O Sr O O Sr Pd O Sr O O Sr Pd O Sr O O Sr Pd O Sr O O Sr Pd O Sr O O Sr Pd O Sr O O Sr Pd O Sr O O Sr Pd O Sr O O Sr Pd O Sr O O Sr Pd O Sr O O Sr Pd O Sr O O Sr Pd O Sr O", "substrate_atoms": 56, "positions_from_the_learned_potential_A": [[8.01, 4.64, 6.95], [4.01, 2.32, 7.72], [6.1, 5.73, 7.95], [8.01, 2.43, 7.95], [9.92, 5.73, 7.95], [8.01, 0.01, 8.45], [2.15, 3.39, 8.83], [4.01, 0.18, 8.84], [5.86, 3.38, 8.83], [6.01, 3.47, 11.26], [4.01, 0.01, 11.26], [2.01, 3.47, 11.26], [0.0, 0.0, 11.03], [2.0, 1.16, 12.01], [4.01, 4.63, 12.01], [6.01, 1.16, 12.01], [8.01, 4.63, 12.01], [8.01, 4.63, 14.46], [6.01, 1.16, 14.46], [4.01, 4.63, 14.46], [2.0, 1.16, 14.46], [4.01, 2.31, 15.28], [6.01, 5.78, 15.28], [8.01, 2.31, 15.28], [10.02, 5.78, 15.28], [10.02, 5.78, 17.74], [8.01, 2.31, 17.74], [6.01, 5.78, 17.74], [4.01, 2.31, 17.74], [6.01, 3.47, 18.55], [4.01, 0.0, 18.55], [2.0, 3.47, 18.55], [8.01, 0.0, 18.55], [0.0, 0.0, 21.01], [2.0, 3.47, 21.01], [4.01, 0.0, 21.01], [6.01, 3.47, 21.01], [8.01, 4.63, 21.82], [6.01, 1.16, 21.82], [4.01, 4.63, 21.82], [2.0, 1.16, 21.82], [1.99, 1.1, 24.28], [3.96, 4.58, 24.26], [6.08, 1.23, 24.26], [8.03, 4.63, 24.25], [10.01, 5.85, 25.02], [8.09, 2.36, 25.23], [5.98, 5.71, 25.09], [3.99, 2.25, 25.06], [3.98, 2.1, 27.5], [5.77, 5.57, 27.48], [8.32, 2.35, 27.66], [10.16, 6.14, 27.38], [2.41, 3.94, 28.23], [7.88, 6.45, 28.23], [6.05, 3.18, 28.24], [6.32, 0.22, 53.53], [5.82, 2.83, 53.39], [6.32, 0.22, 51.49], [9.32, 5.43, 51.56], [2.81, 4.56, 49.62], [6.32, 0.22, 49.44], [2.81, 4.56, 47.15], [6.32, 0.22, 46.99], [2.81, 4.56, 45.1], [3.82, 6.29, 45.1], [6.32, 0.22, 43.21], [2.81, 4.56, 43.04], [6.32, 0.22, 40.73], [5.82, 2.82, 40.57], [6.32, 0.22, 38.68], [9.33, 5.43, 38.68], [2.81, 4.56, 36.79], [6.32, 0.22, 36.63], [0.78, 1.03, 34.42], [6.33, 0.23, 34.12], [0.82, 1.02, 32.38], [3.7, 6.3, 32.1], [6.5, 0.38, 30.2], [5.89, 2.99, 30.05], [8.33, 3.69, 53.53], [7.82, 6.3, 53.39], [8.32, 3.69, 51.49], [7.32, 1.96, 51.56], [0.81, 1.09, 49.62], [8.32, 3.69, 49.44], [0.81, 1.09, 47.15], [8.32, 3.69, 46.99], [0.81, 1.09, 45.1], [1.81, 2.82, 45.1], [8.32, 3.69, 43.21], [0.81, 1.09, 43.04], [8.32, 3.69, 40.73], [7.82, 6.29, 40.57], [8.32, 3.69, 38.68], [7.32, 1.96, 38.68], [0.81, 1.09, 36.79], [8.32, 3.69, 36.63], [2.84, 4.59, 34.27], [8.3, 3.69, 34.19], [2.83, 4.5, 32.24], [1.79, 2.78, 32.42], [8.31, 3.61, 30.56], [7.88, 6.32, 30.03], [5.32, 5.43, 53.53], [0.81, 1.09, 53.39], [5.32, 5.43, 51.49], [4.31, 3.69, 51.56], [5.82, 2.83, 49.62], [5.32, 5.43, 49.44], [5.82, 2.82, 47.15], [5.32, 5.43, 46.99], [5.82, 2.82, 45.1], [6.82, 4.56, 45.1], [5.32, 5.43, 43.21], [5.82, 2.82, 43.04], [5.32, 5.43, 40.73], [0.81, 1.09, 40.57], [5.32, 5.43, 38.68], [4.32, 3.69, 38.68], [5.82, 2.82, 36.79], [5.32, 5.43, 36.63], [7.86, 6.33, 34.26], [5.3, 5.44, 34.17], [7.88, 6.33, 32.23], [6.79, 4.63, 32.26], [5.31, 5.54, 30.42], [0.86, 1.1, 30.4], [3.32, 1.96, 53.53], [2.81, 4.56, 53.39], [3.31, 1.96, 51.49], [2.31, 0.22, 51.56], [7.82, 6.3, 49.62], [3.32, 1.96, 49.44], [7.82, 6.29, 47.15], [3.31, 1.96, 46.99], [7.82, 6.29, 45.1], [4.82, 1.09, 45.1], [3.32, 1.96, 43.21], [7.82, 6.29, 43.04], [3.32, 1.96, 40.73], [2.81, 4.56, 40.57], [3.31, 1.96, 38.68], [2.31, 0.22, 38.68], [7.82, 6.29, 36.79], [3.32, 1.96, 36.63], [5.79, 2.82, 34.27], [3.33, 1.94, 34.19], [5.78, 2.88, 32.24], [4.97, 1.06, 32.06], [3.23, 1.85, 30.49], [2.7, 4.27, 30.0]], "relaxed_positions_A": [[8.01, 4.64, 6.95], [4.01, 2.32, 7.72], [6.1, 5.73, 7.95], [8.01, 2.43, 7.95], [9.92, 5.73, 7.95], [8.01, 0.01, 8.45], [2.15, 3.39, 8.83], [4.01, 0.18, 8.84], [5.86, 3.38, 8.83], [6.01, 3.47, 11.26], [4.01, 0.01, 11.26], [2.01, 3.47, 11.26], [0.0, 0.0, 11.03], [2.0, 1.16, 12.01], [4.01, 4.63, 12.01], [6.01, 1.16, 12.01], [8.01, 4.63, 12.01], [8.01, 4.63, 14.46], [6.01, 1.16, 14.46], [4.01, 4.63, 14.46], [2.0, 1.16, 14.46], [4.01, 2.31, 15.28], [6.01, 5.78, 15.28], [8.01, 2.31, 15.28], [10.02, 5.78, 15.28], [10.02, 5.78, 17.74], [8.01, 2.31, 17.74], [6.01, 5.78, 17.74], [4.01, 2.31, 17.74], [6.01, 3.47, 18.55], [4.01, 0.0, 18.55], [2.0, 3.47, 18.55], [8.01, 0.0, 18.55], [0.0, 0.0, 21.01], [2.0, 3.47, 21.01], [4.01, 0.0, 21.01], [6.01, 3.47, 21.01], [8.01, 4.63, 21.82], [6.01, 1.16, 21.82], [4.01, 4.63, 21.82], [2.0, 1.16, 21.82], [1.99, 1.1, 24.29], [3.96, 4.59, 24.27], [6.07, 1.23, 24.28], [8.04, 4.64, 24.27], [10.02, 5.85, 25.08], [8.09, 2.36, 25.19], [5.98, 5.7, 25.09], [3.99, 2.26, 25.07], [3.93, 2.09, 27.54], [5.87, 5.52, 27.51], [8.31, 2.57, 27.66], [10.25, 6.2, 27.45], [2.45, 3.99, 28.31], [7.95, 6.47, 28.28], [5.99, 3.12, 28.32], [6.32, 0.22, 53.62], [5.82, 2.82, 53.48], [6.32, 0.22, 51.58], [9.32, 5.43, 51.65], [2.81, 4.56, 49.71], [6.32, 0.22, 49.53], [2.82, 4.56, 47.24], [6.32, 0.22, 47.08], [2.81, 4.56, 45.19], [3.82, 6.29, 45.19], [6.32, 0.22, 43.3], [2.82, 4.56, 43.13], [6.32, 0.22, 40.82], [5.82, 2.82, 40.66], [6.32, 0.22, 38.77], [9.33, 5.42, 38.77], [2.82, 4.56, 36.88], [6.32, 0.22, 36.71], [0.79, 1.04, 34.51], [6.33, 0.23, 34.21], [0.82, 1.03, 32.46], [3.73, 6.29, 32.21], [6.47, 0.36, 30.34], [5.88, 2.96, 30.11], [8.33, 3.69, 53.62], [7.82, 6.29, 53.48], [8.32, 3.69, 51.58], [7.32, 1.96, 51.65], [0.81, 1.09, 49.71], [8.33, 3.69, 49.53], [0.81, 1.09, 47.24], [8.33, 3.69, 47.08], [0.81, 1.09, 45.19], [1.81, 2.82, 45.19], [8.33, 3.69, 43.3], [0.81, 1.09, 43.13], [8.33, 3.69, 40.82], [7.82, 6.29, 40.66], [8.32, 3.69, 38.77], [7.32, 1.95, 38.77], [0.81, 1.09, 36.88], [8.33, 3.69, 36.71], [2.84, 4.58, 34.38], [8.3, 3.7, 34.27], [2.83, 4.5, 32.34], [1.78, 2.79, 32.49], [8.31, 3.62, 30.63], [7.9, 6.34, 30.08], [5.32, 5.43, 53.62], [0.81, 1.09, 53.48], [5.32, 5.42, 51.58], [4.31, 3.69, 51.65], [5.82, 2.82, 49.71], [5.32, 5.42, 49.53], [5.82, 2.82, 47.24], [5.32, 5.43, 47.08], [5.82, 2.82, 45.19], [6.82, 4.56, 45.19], [5.32, 5.43, 43.3], [5.82, 2.82, 43.13], [5.32, 5.42, 40.82], [0.81, 1.09, 40.66], [5.32, 5.43, 38.77], [4.32, 3.69, 38.77], [5.82, 2.82, 36.88], [5.32, 5.42, 36.71], [7.85, 6.32, 34.39], [5.31, 5.44, 34.25], [7.88, 6.32, 32.32], [6.78, 4.64, 32.34], [5.33, 5.55, 30.48], [0.86, 1.11, 30.47], [3.32, 1.96, 53.62], [2.81, 4.56, 53.48], [3.32, 1.95, 51.58], [2.31, 0.22, 51.65], [7.82, 6.29, 49.71], [3.32, 1.95, 49.53], [7.82, 6.29, 47.24], [3.32, 1.95, 47.08], [7.82, 6.29, 45.19], [4.82, 1.09, 45.19], [3.32, 1.96, 43.3], [7.83, 6.29, 43.13], [3.32, 1.95, 40.82], [2.82, 4.56, 40.66], [3.32, 1.95, 38.77], [2.31, 0.22, 38.77], [7.83, 6.29, 36.88], [3.32, 1.95, 36.71], [5.8, 2.83, 34.4], [3.33, 1.94, 34.27], [5.79, 2.89, 32.33], [4.96, 1.07, 32.22], [3.25, 1.86, 30.58], [2.71, 4.28, 30.08]], "largest_force_eV_per_A": 0.057}, "notes_on_the_results": {"warnings": ["AlAs's bare levels, and so the dipole, are those of its partly filled plane, and may be far from a real surface's. So may the line-up, where the crystals hardly bond.", "The joined cell has next to no gap in r²SCAN, so the offsets depend on how the states there are filled."]}, "run_times": ["structure search with the learned potential PET-MAD and D3 (152 atoms): 558 s on 16 vCPUs (AMD EPYC).", "r²SCAN+rVV10 potentials and edges of a bulk crystal in our DFT code, 2 runs (2 to 6 atoms): 4 to 5 s each on 16 vCPUs (AMD EPYC).", "HSE06 band edges of a bulk crystal in our DFT code, 2 runs (2 to 6 atoms): 6 to 12 s each on 16 vCPUs (AMD EPYC).", "r²SCAN+rVV10 relaxation of a slab in our DFT code, 5 runs (56 to 152 atoms): 42 to 607 s each on 16 vCPUs (AMD EPYC, Intel Xeon).", "r²SCAN+rVV10 single point of a slab in our DFT code, 5 runs (56 to 152 atoms): 39 to 424 s each on 16 vCPUs (AMD EPYC, Intel Xeon)."]}